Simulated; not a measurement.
{"film": "amorphous In–Ga–Zn oxide (In:Ga:Zn = 2:3:1)", "defect": "one Cl in place of an O", "series": "Cl atoms in place of O in amorphous In–Ga–Zn oxide (In:Ga:Zn = 2:3:1), from site to site", "method": "Plane-wave PAW DFT in our DFT code, at the one k-point (¼, ¼, ¼) and at the film's own fixed lattice. r²SCAN found the structures, with the middle of a smooth cutoff at 330 eV in the searches and then at 540 eV. HSE06, DD-PBE0 and HISS are single points at those structures, at 510 eV. DD-PBE0 has 1/ε∞ = 0.282 of exact exchange, by the film's calculated ε∞, and HISS is a double range-separated hybrid. An even number of electrons was relaxed without spin, and then tested for a lower magnetic state in r²SCAN, but not in the hybrids. \"HSE06, relaxed\" is no single point, but has each structure converged again in HSE06. At each charge DFT relaxed starting structures about the site. Where a first round of those gave a form of the wanted sort, with an even number of electrons, a learned potential proposed more. The lowest form of that sort was taken, which needn't be the lowest in the cell. Where hops were searched, it then settled, step by step, into any lower minimum that it reaches with its charge kept, either over less than 0.2 eV or, if that minimum is no hop away, by a way no higher than its lowest hop. The film wasn't annealed about it. At +1 it's the ion Cl⁻ at the chosen O's site, or within 2.5 Å of it. At −1, r²SCAN searched for a form that traps two further electrons on metals, of which one lies within 4.2 Å of that site or of the ion. Where there is none, or the level (+1/−1) lies over the conduction edge, it's a shallow donor as far as this search shows, and any such trap is at most metastable. Its starts had the ion at or beside its site, so that form and level are for an ion that has had no time to diffuse away. Parting into a neutral vacancy and a distant ion is often lower, and is estimated apart, where both were calculated. That adds the vacancy's formation energy to that of the added ion that is its cell's lowest in r²SCAN, with no interaction or barrier. Charge 0 wasn't searched, since all three traps of one electron that we tested gave it to the band in a larger cell. A hop moves the defect by over 1.5 Å, or changes which anions are bonded to each other. It keeps its charge all the way, and in r²SCAN has a barrier back of at least 0.15 eV. Ways on which the charge leaves for a band weren't aimed at, and don't count. A move of under 2.5 Å counts only if the ion both loses a metal and gains one. Changing places with an O was hardly searched. A hop may only cross the void that it's in, and leaving that can take several times as much, so the lowest doesn't show how mobile it is. Its hops were aimed at places between the film's atoms. Most leave its own site vacant, though an O may move in. Those by way of a second vacancy, which may be far lower, weren't searched. A hop's barrier is r²SCAN's highest saddle over the start, with no zero-point energy or correction for images. Where it has several, those within 0.1 eV of that one were tested too, and some lower ones, as where its prefactor is large. Its rate adds the waiting time over any of them that lengthens the wait by a quarter or more in some method. An untested one may still be the slowest. A rate is along that one way, and counts no time in any minimum but the start. A hop's end may fall further. A single hop may be undone, so these aren't the activation energies of diffusion. Climbing-image nudged elastic bands (NEBs) ran towards the likeliest neighbouring minima. A saddle was sought at each hump, and any that converged was relaxed down both sides, until saddles, or NEBs with no hump, joined the two ends, or a few rounds had run. The lowest hops found are given, with each sort of end in turn. Rates are from harmonic transition-state theory with quantum modes and no thermal expansion, times Skodje and Truhlar's tunnelling factor for a parabolic barrier. A prefactor is one saddle's rate divided by exp(−barrier/kT), so it includes the zero-point energy, which the barrier leaves out. Every method's rate has r²SCAN's prefactor, in which any other mode within 15 cm⁻¹ of zero counts as 15. The modes are the whole cell's, at the lower cutoff. Structures and charges are r²SCAN's. A way that was still unjoined after a few rounds of NEBs was dropped, unless those put it under every joined hop, in which case more were run. In, Ga and Zn count as bonded to O, F or N within 2.65, 2.35 and 2.5 Å, and to Cl within 0.35 more. Two anions are bonded within 2.1 Å, or 2.3 with Cl. A metal's count of O leaves out an added O₂. Its bond to O is broken or made if it passes that length by 0.15 Å on both sides.", "film's_making": "The film is modelled by 8 cubic, periodic and stoichiometric cells of 174 atoms, with no surface and no hydrogen of their own. A learned potential cooled each from a melt, at 10 K/ps from 1,900 to 700 K, at no pressure. r²SCAN relaxed the cells to zero pressure, though a cube keeps a shear stress of about 1 GPa, and aged them: it put a vacancy (neutral, and +2) or a proton at each O, or a hydride beside each metal atom, relaxed, undid that and relaxed again, and kept any form that was over 0.04 eV lower with no O–O or metal–metal bond. A wider search can still find lower ones. A sputtered or ALD film isn't made so, and its structure may differ.", "known_errors": "At 14 sites of seven such defects in two compositions, r²SCAN's search was repeated with about twice the starts and paths. Two, of F and Cl in an O's place, found lower starts and hadn't ended. Of the others' 14 lowest barriers, eight stayed within 0.05 eV, and six fell, by 3 to 23%, so a lower hop is often missed. Converged again in cells four times as large, in r²SCAN at the lower cutoff, 13 barriers moved by 0.06 eV (root mean square; 4% of their mean), and one of them by about 20%. Another, which moves 26 atoms, didn't converge there. At the same structures, 94 r²SCAN barriers, none of them O₂'s, differed in VASP by 0.05 eV (root mean square; 4% of their mean), and the oxide ion's by 9%. Against the RPA at the same structures, 131 barriers of F, Cl, N₂ and the oxide ion differed by 8% in r²SCAN, 4% in HSE06, 5% in DD-PBE0 and 14% in HISS (root mean squares, over their mean of 1.3 eV). These defects' prefactors weren't tested, and nor was the harmonic approximation.", "lab_check": "We know of no measured barrier or rate that is surely this defect's, so these values are unchecked.", "cell": {"atoms": "In24 Ga36 Zn12 O102", "side_Å": 12.98, "film's_density_g/cm³": 5.81}, "site": "cell 7, site 124 (InGa2), an O that was chosen at random, apart from its cell's others", "charges": [{"charge": "+1", "start": {"it_is": "a chloride ion", "its_anions": [{"atom": "Cl", "its_metals_(and_how_many_O_each_has)": "Ga at 2.28 Å (3 O), In at 2.41 Å (4 O)", "Bader_charge_e": -0.61}]}, "search": "36 relaxations at neighbouring places, 12 NEBs and 10 saddles, some of which may be the same", "hops": [{"hop": "Cl moves to another place", "its_move_Å": 2.55, "its_metals": {"kept": "none", "lost": "InGa", "gained": "InGaZn"}, "from_its_site_at_the_start_and_the_end_Å": [0.3, 2.8], "an_O_ends_within_1_Å_of_where_it_was": false, "saddles_on_the_way": 2, "film's_change": {"furthest_move": "Cl by 2.55 Å", "move_over_0.5_Å": "1 Cl, 3 O and 1 Ga", "bonds_broken": "1 In–O", "bonds_made": "2 Ga–O"}, "saddle": {"its_unstable_mode_moves_most": "Cl", "its_anions": [{"atom": "Cl", "its_metals_(and_how_many_O_each_has)": "Ga at 2.43 Å (4 O)", "Bader_charge_e": -0.7}], "atoms_within_3.5_Å_of_the_moving_Cl_xyz": "Cl 0.00 0.00 0.00; Ga 1.96 0.86 -1.15; O 2.06 -1.16 -1.46; O 1.43 2.44 -0.15; Ga 0.27 2.55 1.24; Ga -1.78 -2.34 0.07; O -1.30 1.87 1.88; Zn -2.44 0.31 1.70; O -1.98 -1.55 1.65; O -0.08 -3.15 0.24; O -0.61 1.96 -2.53; In -1.82 0.09 -2.71; O -2.74 -1.34 -1.20; Ga 1.45 -2.88 -0.73", "imaginary_wavenumber_cm⁻¹": 89}, "end": {"it_is": "a chloride ion", "its_anions": [{"atom": "Cl", "its_metals_(and_how_many_O_each_has)": "In at 2.52 Å (5 O), Ga at 2.69 Å (4 O), Zn at 2.82 Å (4 O)", "Bader_charge_e": -0.66}]}, "end_over_the_start_eV": {"r²SCAN": 1.16, "HSE06": 1.3, "DD-PBE0": 1.34, "HISS": 1.49, "HSE06, relaxed": 1.27}, "barrier_eV": {"r²SCAN": 1.4, "HSE06": 1.65, "DD-PBE0": 1.74, "HISS": 2.08, "HSE06, relaxed": 1.63}, "barrier's_range_across_methods": {"eV": 0.68, "percent_of_their_mean": 40}, "zero-point_change_eV": -0.1, "rates": {"100 °C": {"prefactor_THz": 320.0, "log10_of_the_rate_per_second": {"r²SCAN": -4.4, "HSE06": -7.8, "DD-PBE0": -9.0, "HISS": -13.6, "HSE06, relaxed": -7.6}, "range_in_decades": 9.2}, "250 °C": {"prefactor_THz": 200.0, "log10_of_the_rate_per_second": {"r²SCAN": 0.8, "HSE06": -1.6, "DD-PBE0": -2.5, "HISS": -5.7, "HSE06, relaxed": -1.4}, "range_in_decades": 6.5}, "400 °C": {"prefactor_THz": 170.0, "log10_of_the_rate_per_second": {"r²SCAN": 3.7, "HSE06": 1.8, "DD-PBE0": 1.2, "HISS": -1.4, "HSE06, relaxed": 2.0}, "range_in_decades": 5.1}}}], "barriers_of_the_other_hops_that_were_found,_in_r²SCAN_at_the_lower_cutoff_eV": [2.37], "notes": ["While its hops were searched, it settled 0.13 eV under the first search's lowest form, in r²SCAN, and they start from there.", "r²SCAN's search also met a minimum 0.47 eV under the start, with the defect 3.1 Å away and 15 of the atoms moved by over 0.5 Å. That may be a gain of the film's own."]}], "note_on_the_runs": "A run of rough relaxations has up to four, with the time of all and the steps of the longest.", "run_times": ["rough r²SCAN relaxations of a search, in our DFT code, 10 runs (174 atoms): 365 to 1,023 s each on 4 vCPUs (AMD EPYC 9755, Intel Xeon).", "rough r²SCAN bands, with their saddles and descents, in our DFT code, 12 runs (174 atoms): 261 to 2,978 s each on 4 vCPUs (AMD EPYC, AMD EPYC 9755, Intel Xeon).", "r²SCAN saddle search and single point, in our DFT code (174 atoms): 787 s on 8 vCPUs (Intel Xeon).", "single points in HSE06, DD-PBE0, HISS, with the search for lower states, in our DFT code (174 atoms): 41 s on one H100.", "HSE06 saddle search and single point, in our DFT code (174 atoms): 31 s on one H100.", "r²SCAN relaxation and single point, in our DFT code (174 atoms): 228 s on 8 vCPUs (AMD EPYC).", "single points in HSE06, DD-PBE0, HISS, with the search for lower states, in our DFT code (174 atoms): 848 s on 16 vCPUs (AMD EPYC).", "HSE06 relaxation and single point, in our DFT code (174 atoms): 438 s on 16 vCPUs (AMD EPYC).", "the whole cell's rough r²SCAN force constants, by finite differences, in our DFT code, 2 runs (174 atoms): 200 to 216 s each on one H100."]}